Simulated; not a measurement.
{"formula": "CrMoN2", "space_group": "P6_3/mmc", "property": "magnetic ground state among collinear orders", "method": {"name": "r²SCAN", "program": "dft", "known_error": "On metals of V to Ni other than oxides and halides in our tests, it told rightly whether a magnet has a net moment or is an antiferromagnet in 82 of 96, made strong magnets' net moments 14% too large on average, and gave moments to 13 of 22 that have no magnetic order. Its competing phases and elements may have used any of our builds. Put on one zero, their energies agreed within 0.13 meV per atom in nine of ten, but about one magnetic run in fifty ended in another state."}, "notes": ["The moments are spins alone, and a site's is that within a sphere whose radius is about 0.4 of its atom's shortest bond.", "Plain r²SCAN's moments in the antiferromagnetic metals that we tested were about right where the measured ones are large, but 1 to 2 μB too high where those are about 2 μB or less. Plain r²SCAN also gives moments, small or large, to many metals that have no magnetic order."], "caution": "Some of these results are doubtful; see the notes after them.", "structure": {"cell": {"a": 2.864, "c": 10.723}, "sites": [["Cr", "2a", 0, 0, 0], ["Mo", "2b", 0, 0, 0.25], ["N", "4f", "1/3", "2/3", 0.1223]], "relaxed_in": "r²SCAN", "starting_structure": "a guess, made by putting other elements into another crystal's structure, and relaxing or resizing it with learned potentials"}, "values": {"magnetic_order": "antiferromagnetic", "kind_of_order_is_decided_in_this_method": true, "net_moment_μB_per_formula_unit": 0.0, "site_moments_μB": {"Cr": [2.42, -2.42], "Mo": [0.06, -0.06]}, "list_of_orders": [{"order": "spins opposed in 2/3 of the Cr–Cr pairs at 2.88 Å, 2/3 at 4.98 Å and none at 5.31 Å", "energy_meV_per_magnetic_atom": -231}, {"order": "the ground state's order (spins opposed in 2/3 of the Cr–Cr pairs at 2.88 Å, 1/3 at 4.98 Å and none at 5.31 Å)", "energy_meV_per_magnetic_atom": -217}, {"order": "spins opposed in 2/3 of the Cr–Cr pairs at 2.88 Å, 2/3 at 4.98 Å and half at 5.31 Å", "energy_meV_per_magnetic_atom": -211}, {"order": "spins opposed in 2/3 of the Cr–Cr pairs at 2.88 Å, 1/3 at 4.98 Å and half at 5.31 Å", "energy_meV_per_magnetic_atom": -198}, {"order": "parallel spins", "energy_meV_per_magnetic_atom": 0}]}, "ground_state": {"method": "r²SCAN", "program": "dft", "energy_above_hull_meV_per_atom": 66}, "notes_on_the_results": {"notes": ["By their coarse meshes of k-points, the list's energies can be several meV off.", "Spins are opposed in 2/3 of the Cr–Cr pairs at 2.86 Å. The spins form (110) layers 1.4 Å apart, two up and two down.", "This is the lowest state found from 14 collinear starts. The list's distances and energies, per Cr, are from rougher runs with fewer k-points, on the structure relaxed from parallel spins. With the two compared states relaxed and with the full k-points, this state lies 250 meV per Cr below parallel spins. The order that is lowest in the list ends 6.0 meV per Cr above this one. The list leaves out further states, from −192 up.", "In its magnetic order, a distortion shifts atoms by up to 0.06 Å, which is averaged out in the structure that is given. Before that averaging, Cr has 6 N (2 at 2.09, 2 at 2.10 and 2 at 2.14 Å)."]}}